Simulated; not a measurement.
{"material": "P4/mmm TiAlN₂(001) [rock salt (100)] on R3c LiTaO₃(11-20)", "family": "metals on semiconductors and insulators", "design": {"substrate": "LiTaO3", "film": "TiAlN2", "fit": 1}, "method": "One abrupt interface between two stoichiometric slabs in vacuum, at 0 K, with the film strained to the substrate. Indices are on the axes of each space group's standard setting. Each crystal was relaxed beforehand in r²SCAN+rVV10 in VASP. The learned potential PET-MAD ranked its faces and endings, and with D3 chose the arrangement, and but for magnetic metals and some other magnets set the film's thinning and inner displacements and each slab's far face, which DFT holds as they are. r²SCAN+rVV10 in our DFT code (PAW, 480 eV, dipole correction) relaxed up to 6 Å on each side of the interface, and the same atoms of each slab alone, for up to three pairs of endings. The values are those of the pair with the highest work of separation less the cost of its two cuts, which is the potential's less what the bare slabs gain in DFT. Band edges are those of the unstrained bulk crystals in HSE06, plus any spin–orbit shift from r²SCAN in VASP, lined up by the atoms' potentials in each slab's middle, and followed to the interface along any field there.", "check_against_measurements": {"summary": "The barriers were compared with published measurements on 249 pairs, whatever face was measured and with a pair's two barriers related by its measured gap, and were 0.45 eV off for electrons and 0.53 for holes (root mean square), with the largest misses on wide gaps. Their differences between two substrates under one metal beat predicting none, though for electrons only narrowly without the gaps of over 5 eV, but those between two metals on one substrate didn't: they were 0.44 eV off against 0.38, though 70% of those measured at 0.2 eV or more had the right sign. The works were compared with those of 62 pairs, mostly from liquid drops on ceramics or glass and then raised by 28% (the median by which the solid metals' calculated surface energies exceed their liquids' measured surface tensions), and were 0.76 J/m² too high on average, most of all on nitrides, SiC and diamond, and their differences were worse than predicting none (1.04 against 0.54 J/m²). The dipole is unchecked. Where two metals' barriers were calculated to differ by 0.65 eV or more, the measured difference was typically a third of that, so a ranking of metals is the calculation's, and may not hold in real contacts. The 25 electron barriers that were calculated at 0.6 eV or less, with 1.5 eV or more for holes, were 0.5 eV too low on average. About a fifth of the library was added after this comparison: most of its magnets, ordered alloys and semimetals, every crystal of over 24 atoms, and those with Pr, Nd or a noble gas. Eleven electron barriers with those metals, seven of them Cr's, were then 0.77 eV off, or 0.43 without Cr on BN, which was 2.2 eV too low. Three more were stopped unfinished.", "properties": {"electron barrier": {"bar": "missed, with an error in a change of substrate of 0.63 eV, against a bar of 0.40 and 1.31 for predicting no change", "least_change_taken_as_resolved": "0.65 eV"}, "hole barrier": {"bar": "missed, with an error in a change of substrate of 0.80 eV, against a bar of 0.40 and 1.71 for predicting no change", "least_change_taken_as_resolved": "0.8 eV"}}, "failed": {"a barrier's change between two metals on one substrate": "an error of 0.44 eV, against a bar of 0.40 and 0.38 for predicting no change", "work of separation": "an error in a change of 1.04 J/m², against a bar of 0.45 and 0.54 for predicting no change"}}, "known_limit": "Against measurements of liquid metals on crystals with a gap, this method's works of separation did worse than predicting no change. They are those of ideal, clean faces, and can be many times the measured ones, above all on diamond, SiC and nitrides. Our DFT code often warns that a k-mesh, which is shifted off Γ, lacks the crystal's symmetry. For 107 bulk crystals with that warning, the HSE06 gaps were within 0.1 eV of VASP's. Its effect on the slabs is untested.", "warnings": ["Under this face, TiAlN₂'s ordered cell has planes with unlike shares of Al and Ti, where a random alloy's are alike. So its bare levels and the values belong to this ordering and ending, and needn't be the alloy's.", "TiAlN₂ is a small ordered cell, which stands for a crystal whose mixed atoms are usually disordered.", "Nothing tests how far the two crystals would react in time, or whether this interface could be grown. Other faces, endings or oxygen contents can give very different values."], "caution": "Some of these results are doubtful; see the notes after them.", "substrate": {"formula": "LiTaO3", "space_group": "R3c", "lattice_lengths_A": [5.113, 5.113, 13.757], "face": "(11-20)", "cells_in_the_ending": 1, "outer_planes_before_relaxing": "O₂, O at 0.3 Å, Li₂Ta₂ at 1.0 Å, O₂ at 1.8 Å", "on_the_relaxed_bare_face": "each element's outermost atom lies at a depth of 0.0 Å for O, 0.7 Å for Li and 1.1 Å for Ta", "hse06_gap_eV": 5.24, "r2scan_rvv10_gap_without_spin_orbit_coupling_eV": 4.32, "spin_orbit_coupling_included": true, "bare_ionisation_energy_eV": 8.45, "bare_electron_affinity_eV": 3.2}, "film": {"formula": "TiAlN2", "space_group": "P4/mmm", "lattice_lengths_A": [2.923, 2.923, 4.207], "face": "(001)", "cells_in_the_ending": 1, "outer_planes_before_relaxing": "AlN, TiN at 2.1 Å", "on_the_relaxed_bare_face": "each element's outermost atom lies at a depth of 0.0 Å for N, 0.1 Å for Al and 2.1 Å for Ti", "note": "The lattice lengths are the unstrained crystal's, and the bare levels the strained film's.", "bare_work_function_eV": 2.78}, "fit": "9 cells of TiAlN₂(001) on 2 of LiTaO₃(11-20), with [100] along [1-100], in 81.2 Å² and 268 atoms; the film is strained by +4.6% and +1.0% in the plane and −1.6% along its normal", "values": {"electron_barrier_eV": 0.31, "hole_barrier_eV": 4.93, "work_of_separation_J_per_m2": 2.35, "shortest_distance_across_A": 1.79, "interface_dipole_eV": -0.74}, "standard_errors": {}, "definitions": {"electron_barrier_eV": "The substrate's conduction edge less the Fermi level.", "hole_barrier_eV": "The Fermi level less the substrate's valence edge.", "work_of_separation_J_per_m2": "The energy to part the interface into two relaxed slabs, with the film still strained.", "shortest_distance_across_A": "The shortest distance between an atom of the substrate and one of the film.", "interface_dipole_eV": "How far joining raises the film's levels against the substrate's, from where a common vacuum level puts them."}, "search": ["the learned potential PET-MAD, with D3's dispersion, relaxed 32 placings of 4 pairs of endings, and has a work of separation of 2.70 J/m² for this one", "LiTaO₃ ends, before relaxing and in one cell of its face, in O₂, O at 0.3 Å, Li₂Ta₂ at 1.0 Å, O₂ at 1.8 Å", "TiAlN₂ ends, before relaxing and in one cell of its face, in AlN, TiN at 2.1 Å", "TiAlN₂'s indices are on its ordered cell's axes, and its (001) is the (100) face of its parent rock salt"], "other_endings": ["in the same DFT with LiTaO₃ ending in O, O at 0.7 Å, O at 1.0 Å, Li₂Ta₂ at 1.6 Å (the cut goes through a plane of O₃, and leaves it partly filled, with O), which ranks 0.17 J/m² behind: electron barrier 0.60 eV, hole barrier 4.64 eV, dipole −1.64 eV and work of separation 2.17 J/m², with a bare ionisation energy of 9.06 eV for LiTaO₃ and Al–O nearest across (its joined cell's furthest atom, of O, moved 2.19 Å; less sure, for a rearranged joined cell)", "in the same DFT with TiAlN₂ ending in TiN, AlN at 2.1 Å, which ranks 0.33 J/m² behind: electron barrier 0.89 eV, hole barrier 4.35 eV, dipole −2.31 eV and work of separation 2.02 J/m², with a bare work function of 1.78 eV for TiAlN₂ and Ti–O nearest across (its joined cell's furthest atom, of O, moved 1.03 Å; less sure, for a rearranged bare slab)"], "bonding": "shortest distance across 1.79 Å (Al–O, the film's atom first); contacts within 1.17 times their covalent radii and 0.7 Å of both atoms' shortest: Al–O 9.9 per nm² at 1.79–2.01 Å, N–Ta 3.7 per nm² at 2.07–2.21 Å, N–Li 3.7 per nm² at 2.21–2.29 Å", "structure": {"cell_A": [[-4.793, 7.446, 0.0], [-6.114, -7.446, 0.0], [0.0, 0.0, 44.8]], "symbols": "O O O Li Li Ta Ta O O O O O O Li Li Ta Ta O O O O O O Li Li Ta Ta O O O O O O Li Li Ta Ta O O O O O O Li Li Ta Ta O O O O O O Li Li Ta Ta O O O O O O Li Li Ta Ta O O O O O O Li Li Ta Ta O O O O O O Li Li Ta Ta O O O O O O Li Li Ta Ta O O O O O O Li Li Ta Ta O O O O O O Li Li Ta Ta O O O O O O Li Li Ta Ta O O O O O O Li Li Ta Ta O O O O O O Li Li Ta Ta O O O O O O Li Li Ta Ta O O O Ti N Al N Ti N Al N Ti N Al N Ti N Al N Ti N Al N Ti N Al N Ti N Al N Ti N Al N Ti N Al N Ti N Al N Ti N Al N Ti N Al N Ti N Al N Ti N Al N Ti N Al N Ti N Al N Ti N Al N Ti N Al N Ti N Al N Ti N Al N Ti N Al N Ti N Al N Ti N Al N Ti N Al N Ti N Al N Ti N Al N Ti N Al N", "substrate_atoms": 160, "positions_from_the_learned_potential_A": [[-3.99, 1.0, 6.59], [-7.88, -2.13, 6.7], [-5.99, -4.05, 6.83], [-2.83, 3.69, 7.3], [-2.82, -0.28, 7.28], [-6.32, -2.28, 7.61], [-6.07, -5.87, 7.51], [-6.13, -0.31, 7.65], [-1.95, 2.04, 8.36], [-3.79, 4.83, 8.54], [-7.1, -2.74, 9.24], [-4.7, 1.89, 9.19], [-8.66, -0.3, 9.4], [-5.28, 0.11, 10.22], [-5.02, 3.65, 10.15], [-2.8, 1.63, 9.99], [-8.8, -2.09, 10.07], [-2.95, 3.41, 10.7], [-4.39, 5.75, 11.01], [-1.36, 1.02, 11.04], [-4.13, 1.06, 11.62], [-7.79, -1.76, 11.72], [-6.33, -4.02, 11.99], [-8.48, -3.7, 12.64], [-2.69, 0.02, 12.64], [-5.98, -2.09, 12.64], [-6.31, -5.82, 12.64], [-6.0, -0.29, 13.29], [-2.01, 1.98, 13.55], [-3.79, 4.75, 13.63], [-7.18, -2.69, 14.2], [-4.74, 1.98, 14.29], [-8.73, -0.29, 14.54], [-5.42, 0.02, 15.19], [-5.09, 3.74, 15.19], [-2.92, 1.63, 15.19], [-8.71, -2.09, 15.19], [-2.94, 3.43, 15.85], [-4.41, 5.71, 16.1], [-1.4, 1.03, 16.19], [-4.12, 1.03, 16.76], [-7.79, -1.74, 16.84], [-6.33, -4.02, 17.1], [-8.48, -3.7, 17.75], [-2.69, 0.02, 17.75], [-5.98, -2.09, 17.75], [-6.31, -5.82, 17.75], [-6.0, -0.29, 18.4], [-2.01, 1.98, 18.66], [-3.79, 4.75, 18.75], [-7.18, -2.69, 19.31], [-4.74, 1.98, 19.4], [-8.73, -0.29, 19.65], [-5.42, 0.02, 20.31], [-5.09, 3.74, 20.31], [-2.92, 1.63, 20.31], [-8.71, -2.09, 20.31], [-2.94, 3.43, 20.96], [-4.4, 5.77, 21.22], [-1.45, 0.93, 21.34], [-4.11, 1.09, 21.97], [-7.73, -1.73, 21.91], [-6.29, -4.04, 22.28], [-2.5, 3.83, 23.1], [-2.65, -0.04, 22.76], [-6.0, -2.08, 22.91], [-6.43, -5.85, 22.81], [-5.96, -0.27, 23.6], [-2.11, 1.97, 23.88], [-4.05, 4.7, 23.95], [-7.32, -2.65, 24.3], [-4.7, 1.87, 24.77], [-8.68, -0.28, 24.33], [-5.54, 0.12, 25.84], [-4.67, 4.37, 25.76], [-2.86, 1.8, 25.64], [-8.14, -1.61, 25.72], [-2.59, 3.71, 26.13], [-10.01, -1.32, 26.21], [-1.11, 1.29, 26.21], [-9.45, 1.0, 6.59], [-2.43, -2.13, 6.7], [-5.33, 3.39, 6.83], [-3.49, -3.76, 7.3], [-8.28, -0.28, 7.28], [-5.66, 5.17, 7.61], [-5.41, 1.57, 7.51], [-0.67, -0.31, 7.65], [-7.4, 2.04, 8.36], [-4.45, -2.61, 8.54], [-6.44, 4.71, 9.24], [-5.36, -5.56, 9.19], [-3.21, -0.3, 9.4], [-10.73, 0.11, 10.22], [-5.68, -3.8, 10.15], [-8.25, 1.63, 9.99], [-3.35, -2.09, 10.07], [-3.61, -4.04, 10.7], [-5.05, -1.69, 11.01], [-6.81, 1.02, 11.04], [-9.58, 1.06, 11.62], [-2.33, -1.76, 11.72], [-5.67, 3.43, 11.99], [-7.82, 3.74, 12.64], [-8.15, 0.02, 12.64], [-5.32, 5.35, 12.64], [-5.65, 1.63, 12.64], [-0.55, -0.29, 13.29], [-7.46, 1.98, 13.55], [-4.45, -2.69, 13.63], [-6.52, 4.75, 14.2], [-5.4, -5.46, 14.29], [-3.27, -0.29, 14.54], [-10.87, 0.02, 15.19], [-5.75, -3.7, 15.19], [-8.38, 1.63, 15.19], [-3.25, -2.09, 15.19], [-3.6, -4.02, 15.85], [-5.07, -1.74, 16.1], [-6.85, 1.03, 16.19], [-9.58, 1.03, 16.76], [-2.34, -1.74, 16.84], [-5.67, 3.43, 17.1], [-7.82, 3.74, 17.75], [-8.15, 0.02, 17.75], [-5.32, 5.35, 17.75], [-5.65, 1.63, 17.75], [-0.55, -0.29, 18.4], [-7.46, 1.98, 18.66], [-4.45, -2.69, 18.75], [-6.52, 4.75, 19.31], [-5.4, -5.46, 19.4], [-3.27, -0.29, 19.65], [-10.87, 0.02, 20.31], [-5.75, -3.7, 20.31], [-8.38, 1.63, 20.31], [-3.25, -2.09, 20.31], [-3.6, -4.02, 20.96], [-5.05, -1.73, 21.29], [-6.89, 1.08, 21.46], [-9.67, 1.01, 21.88], [-2.4, -1.84, 22.05], [-5.73, 3.44, 22.37], [-3.08, -3.64, 22.77], [-8.16, -0.04, 22.58], [-5.27, 5.38, 22.79], [-5.59, 1.61, 22.99], [-0.8, -0.36, 23.61], [-7.43, 2.21, 23.93], [-4.38, -2.55, 24.02], [-6.75, 4.82, 25.98], [-5.5, -5.55, 24.47], [-3.49, -0.26, 26.0], [-0.77, -0.52, 25.62], [-6.34, -4.2, 25.79], [-8.58, 1.49, 25.13], [-3.83, -2.28, 25.87], [-4.21, -4.28, 26.2], [-5.91, -1.88, 26.22], [-7.47, 0.33, 26.29], [-2.92, 1.76, 38.18], [-8.55, -3.62, 38.21], [-8.55, -3.62, 36.2], [-2.92, 1.76, 36.2], [-2.92, 1.76, 34.15], [-8.55, -3.62, 34.15], [-8.54, -3.62, 32.1], [-2.92, 1.76, 32.1], [-2.92, 1.76, 30.06], [-2.45, 3.81, 30.06], [-2.59, 3.76, 27.99], [-3.15, 1.79, 27.89], [-5.49, 0.1, 38.18], [-5.01, 2.17, 38.21], [-5.0, 2.18, 36.2], [-5.49, 0.11, 36.2], [-5.49, 0.11, 34.15], [-5.01, 2.17, 34.15], [-5.01, 2.17, 32.12], [-5.5, 0.09, 32.12], [-5.49, 0.08, 30.05], [-5.01, 2.19, 30.16], [-5.1, 2.21, 28.2], [-5.46, 0.25, 28.08], [-8.06, -1.55, 38.18], [-7.58, 0.52, 38.21], [-7.57, 0.52, 36.2], [-8.06, -1.55, 36.2], [-8.06, -1.55, 34.15], [-7.58, 0.52, 34.15], [-7.57, 0.51, 32.1], [-8.06, -1.56, 32.09], [-8.07, -1.59, 30.03], [-7.57, 0.51, 30.08], [-7.46, 0.65, 28.07], [-8.06, -1.72, 27.92], [-1.33, -0.72, 38.18], [-6.95, -6.1, 38.21], [-6.95, -6.1, 36.2], [-1.33, -0.72, 36.2], [-1.32, -0.72, 34.15], [-6.95, -6.1, 34.15], [-6.95, -6.11, 32.1], [-1.32, -0.71, 32.12], [-1.33, -0.72, 30.02], [-6.95, -6.11, 30.06], [-6.76, -6.13, 27.95], [-1.28, -0.72, 28.04], [-3.9, -2.38, 38.18], [-3.41, -0.31, 38.21], [-3.41, -0.31, 36.2], [-3.9, -2.38, 36.2], [-3.89, -2.38, 34.15], [-3.41, -0.31, 34.15], [-3.41, -0.3, 32.11], [-3.9, -2.37, 32.1], [-3.88, -2.35, 30.05], [-3.41, -0.29, 30.07], [-3.44, -0.2, 27.96], [-3.87, -2.28, 27.95], [-6.47, -4.03, 38.18], [-5.98, -1.96, 38.21], [-5.98, -1.96, 36.2], [-6.47, -4.03, 36.2], [-6.46, -4.03, 34.15], [-5.98, -1.96, 34.15], [-5.98, -1.97, 32.1], [-6.47, -4.03, 32.1], [-6.47, -4.06, 30.03], [-5.98, -1.98, 30.05], [-6.06, -2.11, 28.01], [-6.4, -4.1, 28.02], [-4.52, 4.24, 38.18], [-10.15, -1.14, 38.21], [-10.14, -1.13, 36.2], [-4.52, 4.24, 36.2], [-4.52, 4.24, 34.15], [-10.15, -1.14, 34.15], [-10.15, -1.14, 32.11], [-4.51, 4.26, 32.12], [-4.55, 4.27, 30.08], [-10.14, -1.14, 30.06], [-10.17, -1.13, 27.98], [-4.62, 4.17, 28.04], [-7.09, 2.59, 38.18], [-6.6, 4.66, 38.21], [-6.6, 4.66, 36.2], [-7.09, 2.59, 36.2], [-7.09, 2.59, 34.15], [-6.6, 4.66, 34.15], [-6.6, 4.68, 32.12], [-7.1, 2.59, 32.13], [-7.11, 2.64, 30.1], [-6.61, 4.67, 30.11], [-6.52, 4.68, 27.89], [-7.06, 2.61, 28.08], [-9.66, 0.93, 38.18], [-4.38, -4.45, 38.21], [-4.38, -4.44, 36.2], [-9.66, 0.93, 36.2], [-9.66, 0.93, 34.15], [-4.38, -4.44, 34.15], [-4.39, -4.44, 32.11], [-9.66, 0.92, 32.11], [-9.64, 0.91, 30.06], [-4.38, -4.44, 30.09], [-4.36, -4.53, 28.03], [-9.59, 0.95, 28.01]], "relaxed_positions_A": [[-3.99, 1.0, 6.59], [-7.88, -2.13, 6.7], [-5.99, -4.05, 6.83], [-2.83, 3.69, 7.3], [-2.82, -0.28, 7.28], [-6.32, -2.28, 7.61], [-6.07, -5.87, 7.51], [-6.13, -0.31, 7.65], [-1.95, 2.04, 8.36], [-3.79, 4.83, 8.54], [-7.1, -2.74, 9.24], [-4.7, 1.89, 9.19], [-8.66, -0.3, 9.4], [-5.28, 0.11, 10.22], [-5.02, 3.65, 10.15], [-2.8, 1.63, 9.99], [-8.8, -2.09, 10.07], [-2.95, 3.41, 10.7], [-4.39, 5.75, 11.01], [-1.36, 1.02, 11.04], [-4.13, 1.06, 11.62], [-7.79, -1.76, 11.72], [-6.33, -4.02, 11.99], [-8.48, -3.7, 12.64], [-2.69, 0.02, 12.64], [-5.98, -2.09, 12.64], [-6.31, -5.82, 12.64], [-6.0, -0.29, 13.29], [-2.01, 1.98, 13.55], [-3.79, 4.75, 13.63], [-7.18, -2.69, 14.2], [-4.74, 1.98, 14.29], [-8.73, -0.29, 14.54], [-5.42, 0.02, 15.19], [-5.09, 3.74, 15.19], [-2.92, 1.63, 15.19], [-8.71, -2.09, 15.19], [-2.94, 3.43, 15.85], [-4.41, 5.71, 16.1], [-1.4, 1.03, 16.19], [-4.12, 1.03, 16.76], [-7.79, -1.74, 16.84], [-6.33, -4.02, 17.1], [-8.48, -3.7, 17.75], [-2.69, 0.02, 17.75], [-5.98, -2.09, 17.75], [-6.31, -5.82, 17.75], [-6.0, -0.29, 18.4], [-2.01, 1.98, 18.66], [-3.79, 4.75, 18.75], [-7.18, -2.69, 19.31], [-4.74, 1.98, 19.4], [-8.73, -0.29, 19.65], [-5.42, 0.02, 20.31], [-5.09, 3.74, 20.31], [-2.92, 1.63, 20.31], [-8.71, -2.09, 20.31], [-2.94, 3.43, 20.96], [-4.41, 5.75, 21.18], [-1.44, 0.95, 21.3], [-4.11, 1.09, 21.93], [-7.73, -1.72, 21.88], [-6.28, -4.04, 22.27], [-2.47, 3.81, 23.13], [-2.68, -0.03, 22.81], [-5.97, -2.1, 22.91], [-6.44, -5.85, 22.83], [-5.96, -0.25, 23.55], [-2.04, 1.97, 23.88], [-4.0, 4.72, 23.92], [-7.29, -2.63, 24.28], [-4.63, 1.9, 24.7], [-8.66, -0.27, 24.34], [-5.51, 0.1, 25.85], [-4.64, 4.36, 25.74], [-2.83, 1.78, 25.7], [-8.15, -1.61, 25.69], [-2.55, 3.73, 26.12], [-10.0, -1.32, 26.2], [-1.05, 1.32, 26.2], [-9.45, 1.0, 6.59], [-2.43, -2.13, 6.7], [-5.33, 3.39, 6.83], [-3.49, -3.76, 7.3], [-8.28, -0.28, 7.28], [-5.66, 5.17, 7.61], [-5.41, 1.57, 7.51], [-0.67, -0.31, 7.65], [-7.4, 2.04, 8.36], [-4.45, -2.61, 8.54], [-6.44, 4.71, 9.24], [-5.36, -5.56, 9.19], [-3.21, -0.3, 9.4], [-10.73, 0.11, 10.22], [-5.68, -3.8, 10.15], [-8.25, 1.63, 9.99], [-3.35, -2.09, 10.07], [-3.61, -4.04, 10.7], [-5.05, -1.69, 11.01], [-6.81, 1.02, 11.04], [-9.58, 1.06, 11.62], [-2.33, -1.76, 11.72], [-5.67, 3.43, 11.99], [-7.82, 3.74, 12.64], [-8.15, 0.02, 12.64], [-5.32, 5.35, 12.64], [-5.65, 1.63, 12.64], [-0.55, -0.29, 13.29], [-7.46, 1.98, 13.55], [-4.45, -2.69, 13.63], [-6.52, 4.75, 14.2], [-5.4, -5.46, 14.29], [-3.27, -0.29, 14.54], [-10.87, 0.02, 15.19], [-5.75, -3.7, 15.19], [-8.38, 1.63, 15.19], [-3.25, -2.09, 15.19], [-3.6, -4.02, 15.85], [-5.07, -1.74, 16.1], [-6.85, 1.03, 16.19], [-9.58, 1.03, 16.76], [-2.34, -1.74, 16.84], [-5.67, 3.43, 17.1], [-7.82, 3.74, 17.75], [-8.15, 0.02, 17.75], [-5.32, 5.35, 17.75], [-5.65, 1.63, 17.75], [-0.55, -0.29, 18.4], [-7.46, 1.98, 18.66], [-4.45, -2.69, 18.75], [-6.52, 4.75, 19.31], [-5.4, -5.46, 19.4], [-3.27, -0.29, 19.65], [-10.87, 0.02, 20.31], [-5.75, -3.7, 20.31], [-8.38, 1.63, 20.31], [-3.25, -2.09, 20.31], [-3.6, -4.02, 20.96], [-5.05, -1.75, 21.24], [-6.88, 1.1, 21.4], [-9.65, 1.01, 21.84], [-2.4, -1.82, 22.01], [-5.75, 3.46, 22.35], [-3.06, -3.67, 22.79], [-8.14, -0.02, 22.59], [-5.25, 5.37, 22.77], [-5.57, 1.62, 23.02], [-0.8, -0.38, 23.59], [-7.38, 2.2, 23.95], [-4.36, -2.51, 23.97], [-6.7, 4.85, 25.95], [-5.43, -5.57, 24.42], [-3.44, -0.22, 25.95], [-0.8, -0.55, 25.64], [-6.32, -4.2, 25.76], [-8.53, 1.5, 25.18], [-3.8, -2.28, 25.87], [-4.21, -4.26, 26.17], [-5.85, -1.88, 26.22], [-7.43, 0.29, 26.28], [-2.89, 1.76, 38.2], [-8.52, -3.61, 38.23], [-8.51, -3.61, 36.22], [-2.89, 1.77, 36.22], [-2.89, 1.77, 34.18], [-8.52, -3.61, 34.18], [-8.52, -3.62, 32.11], [-2.88, 1.77, 32.11], [-2.88, 1.77, 30.03], [-2.42, 3.81, 30.04], [-2.58, 3.79, 27.97], [-3.11, 1.79, 27.87], [-5.46, 0.11, 38.2], [-4.97, 2.18, 38.23], [-4.97, 2.18, 36.22], [-5.46, 0.11, 36.22], [-5.46, 0.11, 34.18], [-4.97, 2.18, 34.18], [-4.97, 2.18, 32.12], [-5.47, 0.1, 32.12], [-5.46, 0.07, 30.03], [-4.99, 2.19, 30.16], [-5.07, 2.22, 28.18], [-5.43, 0.26, 28.05], [-8.03, -1.54, 38.2], [-7.54, 0.53, 38.23], [-7.54, 0.53, 36.22], [-8.03, -1.54, 36.22], [-8.03, -1.54, 34.18], [-7.54, 0.53, 34.18], [-7.54, 0.51, 32.11], [-8.03, -1.56, 32.1], [-8.04, -1.58, 30.03], [-7.53, 0.52, 30.07], [-7.43, 0.66, 28.06], [-8.04, -1.73, 27.9], [-1.29, -0.72, 38.2], [-6.92, -6.09, 38.23], [-6.92, -6.09, 36.22], [-1.29, -0.72, 36.22], [-1.29, -0.72, 34.18], [-6.92, -6.09, 34.18], [-6.93, -6.1, 32.11], [-1.29, -0.7, 32.12], [-1.3, -0.72, 30.01], [-6.91, -6.1, 30.05], [-6.7, -6.11, 27.94], [-1.25, -0.7, 28.02], [-3.86, -2.37, 38.2], [-3.38, -0.3, 38.23], [-3.37, -0.3, 36.22], [-3.86, -2.37, 36.22], [-3.86, -2.37, 34.18], [-3.38, -0.3, 34.18], [-3.38, -0.3, 32.11], [-3.87, -2.36, 32.11], [-3.84, -2.34, 30.01], [-3.37, -0.28, 30.06], [-3.41, -0.21, 27.96], [-3.79, -2.26, 27.94], [-6.43, -4.03, 38.2], [-5.95, -1.96, 38.23], [-5.94, -1.96, 36.22], [-6.44, -4.02, 36.22], [-6.43, -4.02, 34.18], [-5.95, -1.96, 34.18], [-5.94, -1.97, 32.11], [-6.43, -4.03, 32.11], [-6.44, -4.06, 30.02], [-5.95, -1.97, 30.02], [-6.06, -2.12, 27.99], [-6.33, -4.09, 28.01], [-4.49, 4.25, 38.2], [-10.12, -1.13, 38.23], [-10.11, -1.13, 36.22], [-4.49, 4.25, 36.22], [-4.49, 4.25, 34.18], [-10.11, -1.13, 34.18], [-10.12, -1.13, 32.12], [-4.48, 4.27, 32.13], [-4.51, 4.28, 30.07], [-10.11, -1.13, 30.05], [-10.15, -1.12, 27.97], [-4.6, 4.17, 28.02], [-7.06, 2.59, 38.2], [-6.57, 4.66, 38.23], [-6.57, 4.66, 36.22], [-7.06, 2.59, 36.22], [-7.06, 2.59, 34.18], [-6.57, 4.66, 34.18], [-6.58, 4.69, 32.13], [-7.07, 2.6, 32.14], [-7.08, 2.66, 30.1], [-6.58, 4.68, 30.12], [-6.49, 4.69, 27.85], [-7.03, 2.62, 28.05], [-9.63, 0.94, 38.2], [-4.35, -4.44, 38.23], [-4.35, -4.44, 36.22], [-9.63, 0.94, 36.22], [-9.63, 0.94, 34.18], [-4.35, -4.44, 34.18], [-4.35, -4.43, 32.11], [-9.62, 0.92, 32.12], [-9.61, 0.92, 30.06], [-4.34, -4.44, 30.09], [-4.32, -4.53, 28.02], [-9.54, 0.94, 27.98]], "largest_force_eV_per_A": 0.046}, "notes_on_the_results": {"warnings": ["The joined cell has rearranged, moving an atom of O in LiTaO₃ by 1.5 Å, and another search could end elsewhere.", "Alone, the slab of LiTaO₃ has rearranged, moving an atom of O by 2.1 Å. Its bare levels are that slab's, and the work is measured against it."]}, "run_times": ["structure search with the learned potential PET-MAD and D3 (268 atoms): 1,101 s on 16 vCPUs (AMD EPYC).", "r²SCAN+rVV10 potentials and edges of a bulk crystal in our DFT code (10 atoms): 17 s on 16 vCPUs (Intel Xeon).", "HSE06 band edges of a bulk crystal in our DFT code (10 atoms): 10 s on 16 vCPUs (AMD EPYC).", "r²SCAN+rVV10 relaxation of a slab in our DFT code, 7 runs (108 to 268 atoms): 75 to 3,353 s each on 16 vCPUs (Intel Xeon).", "r²SCAN+rVV10 single point of a slab in our DFT code, 3 runs (268 atoms): 227 to 564 s each on 60 vCPUs (Intel Xeon).", "r²SCAN+rVV10 single point of a slab in our DFT code, 4 runs (108 to 160 atoms): 91 to 219 s each on 16 vCPUs (Intel Xeon)."]}